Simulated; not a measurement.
{"reaction": "InCl3 + CH3SH → In(CH3S)Cl2 + HCl", "what": "Protolysis in the gas: the CH3S of CH3SH takes the place of Cl on In, and that leaves with its H.", "about": "One reaction of two uncharged molecules in the gas. The first is a precursor for atomic layer or chemical vapour deposition, a fragment of one or the product of its earlier exchanges, and the other a co-reactant, etchant, by-product or radical that it may meet. Such reactions run where doses overlap, and are only analogues of those on a surface. The reaction was listed by rule, so the same pair may react faster in another way, and its molecules may never have been made. Each is taken as a monomer, though some, such as BH3 and many of Al's, dimerise. Formulas show which atoms are joined, and no multiple bonds.", "method": {"program": "PySCF 2.15.1, in Gaussian basis sets with density fitting. Elements beyond Kr have scalar-relativistic core potentials, and lighter ones no relativity.", "search": "The learned potential OrbMol-v2 searched each molecule's shapes, conformers and spins. It sought the path from random guesses with the bonds half made, and by drawing the free molecules together, and followed each saddle down on both sides. Isomers of one complex are taken to interconvert freely.", "structures": "The lowest few forms of each molecule and the lowest path's saddles were relaxed in ωB97X-D3(BJ), in def2-TZVP with def2-SVP on C and H. So were that path's intermediates, and the reactants' complex and the deepest one where the potential binds them by over 34 kJ/mol, in one whole spin. That functional also gave the harmonic vibrations (by finite differences), the dipoles, the Mayer bond orders and the Hirshfeld charges, whose free atoms are spherical, spin-restricted Hartree–Fock ones.", "energies": "Single points on those structures in def2-TZVPD, with no counterpoise correction. ωB97M-V is the main method, and each molecule has the spin that is lowest in it. Open shells are unrestricted, and so is a singlet saddle, pair's complex or molecule with a partly filled d shell, where ωB97X-D3(BJ) finds that lower. Those states were tested for stability only in that functional, from which the others start. The d⁰ molecules of Cr, Ru and Os were tested too, unless a doubt says otherwise, but are taken as open shells only where all four functionals prefer that by 8 kJ/mol or more, since exact exchange favours it. Other singlet molecules are restricted and untested. r²SCAN has no exact exchange, and usually puts barriers too low. Spin–orbit coupling is left out, but for the levels of free O, OH and halogen atoms, which are from separate first-order PBE0 runs in our DFT code.", "CCSD(T)": "On restricted Hartree–Fock orbitals with a frozen core, in def2-TZVPP, plus MP2's change on going to def2-QZVPP. It isn't extrapolated to a complete basis. Transition metals' outer s and p shells, and the d shells of Ga to Br and In to I, are correlated in these valence bases with no counterpoise correction, which overbinds their saddles and complexes (by up to 26 kJ/mol, or 39%, in a few tests in MP2).", "thermal_terms": "Ideal gases at 1 bar, of rigid rotors with unscaled harmonic vibrations, each in one conformer. The entropy of modes under about 100 cm⁻¹ is damped by Grimme's formula. All the methods share these terms.", "rates": "Transition-state theory from the free reactants over each saddle, with Eckart's tunnelling. That is in series with their meeting, as hard spheres 5 Å across, and with the products' parting, by detailed balance with such a meeting (or for a single product, with its falling apart at kT/h). They're forward rates, in the limit of high pressure, with any complex in a steady state. An error of 10 kJ/mol changes one eightfold at 300 °C. The shared entropies' error can be tenfold too, and isn't in the spread."}, "known_errors": ["Against measurements on small molecules, ωB97M-V missed three of our five marks. Its reaction enthalpies are off by 7 kJ/mol on average (8%) in 27 cases with no transition metal, which passed, and by 20 (24%) in 14 with one, which missed. Its 16 rates of abstraction are off threefold on average, which passed. Its 12 other rates are off twentyfold, and their changes between like cases by 106%, which missed. The worst are its only two of transition metals: Ti(NMe2)4 with NH3 is ten million times too slow, for no known reason, and Fe(CO)4 with H2, which changes spin, 20,000 times too fast. Its 20 activation energies are off by 7 kJ/mol (42%), which missed. In that order CCSD(T), which lacks that Ti case, is off by 6%, 16%, elevenfold, eightfold and 21%. Four more cases have no calculated rate. Nearly all the rates are of silanes and germanes, and none is of Mo, W, Ru, Rh or Ir, nor of an exchange between centres, a silylation, an addition to an oxo or a transfer of O.", "In 47 random cases with a rate, most of them small, a separate search from other random starts gave one over ten times higher in 1 (2%), by 300,000 times, and over ten times lower in 2.", "DFT refines only the potential's lowest saddle for a stage, unless that fails. "], "molecules": {"InCl3": {"spin": "singlet", "reacting_bonds": ["In–Cl 2.28 Å, order 1.06"], "charges_e": ["In +0.67"], "dipole_D": 0.01, "symmetry_number": 6}, "CH3SH": {"spin": "singlet", "reacting_bonds": ["H–S 1.34 Å, order 0.98"], "dipole_D": 1.59, "symmetry_number": 1}, "In(CH3S)Cl2": {"spin": "singlet", "reacting_bonds": ["In–S 2.33 Å, order 1.15"], "charges_e": ["In +0.59"], "dipole_D": 2.6, "symmetry_number": 1}, "HCl": {"spin": "singlet", "reacting_bonds": ["H–Cl 1.28 Å, order 0.99"], "dipole_D": 1.26, "symmetry_number": 1}}, "reaction_enthalpy_at_298_K_kJ_mol": {"ωB97M-V": 19.1, "PW6B95-D3(BJ)": 17.1, "PBE0-D3(BJ)": 14.8, "r²SCAN-D4": 16.2, "CCSD(T)": 15.3, "range": "4.3 kJ/mol, 26% of their mean size", "signs": "agree"}, "of_which_zero_point_kJ_mol": -3.7, "reaction_entropy_at_298_K_J_mol_K": -7.1, "ωB97M-V_reaction_free_energy_at_1_bar_kJ_mol": {"100 °C": 22.3, "200 °C": 23.6, "300 °C": 24.9, "400 °C": 26.2}, "paths": [{"whole_spin": "singlet", "tries": 192, "path": "The lowest found. A lower one may exist.", "stages": [{"saddle_between": "the reactants' complex and the products' complex, by descents in DFT", "imaginary_mode_cm-1": "310i", "enthalpy_over_the_free_reactants_at_298_K_kJ_mol": {"ωB97M-V": -4.2, "PW6B95-D3(BJ)": -7.6, "PBE0-D3(BJ)": -20.8, "r²SCAN-D4": -25.2, "CCSD(T)": -8.5, "range": "21.0 kJ/mol, 158% of their mean size", "signs": "agree"}, "of_which_zero_point_kJ_mol": -3.0, "entropy_at_298_K_J_mol_K": -157.4, "parting": ["In–Cl 2.65 Å, order 0.43", "H–S 1.85 Å, order 0.30"], "forming": ["In–S 2.42 Å, order 0.83", "H–Cl 1.43 Å, order 0.64"], "charge_on_the_first_reactants_atoms_e": -0.06, "structure_Å": "In 0.00 0.00 0.00; Cl 1.36 -1.47 -1.11; Cl 1.46 2.17 0.42; Cl -0.92 -0.55 2.04; C -2.31 2.25 0.13; H -3.05 1.47 0.35; H -1.74 2.48 1.04; H -2.82 3.16 -0.21; S -1.21 1.71 -1.21; H 0.35 2.38 -0.46"}], "lowest_complexes_found": [{"what": "the reactants' complex", "enthalpy_over_the_free_reactants_at_298_K_kJ_mol": {"ωB97M-V": -87.5, "PW6B95-D3(BJ)": -83.7, "PBE0-D3(BJ)": -90.3, "r²SCAN-D4": -90.9, "range": "7.2 kJ/mol, 8% of their mean size", "signs": "agree"}, "entropy_at_298_K_J_mol_K": -145.1, "parting": ["In–Cl 2.33 Å, order 0.95", "H–S 1.34 Å, order 0.94"], "forming": ["In–S 2.61 Å, order 0.48", "H–Cl 3.41 Å, order 0.00"], "charge_on_the_first_reactants_atoms_e": -0.32}]}], "rates": {"°C": [100, 200, 300, 400], "log10_rate_constant_cm3_per_molecule_and_s": {"ωB97M-V": [-14.1, -14.1, -14.1, -14.1], "PW6B95-D3(BJ)": [-13.7, -13.8, -13.8, -13.8], "PBE0-D3(BJ)": [-12.2, -12.4, -12.6, -12.8], "r²SCAN-D4": [-12.2, -12.0, -12.2, -12.4], "CCSD(T)": [-13.5, -13.7, -13.7, -13.7], "range": [1.9, 2.1, 1.9, 1.7]}, "ωB97M-V_log10_chance_per_collision": [-4.7, -4.7, -4.7, -4.7], "ωB97M-V_limited_at_300_°C_by": "a saddle", "ωB97M-V_tunnelling_factor_at_the_highest_saddle": [1.0, 1.0, 1.0, 1.0]}, "run_times": ["search over shapes, conformers and spins, with the learned potential OrbMol-v2, 4 runs (2 to 8 atoms): 10 to 22 s each on 4 vCPUs (AMD EPYC).", "ωB97X-D3(BJ) relaxations and vibrations, and single points in four functionals, in PySCF, 2 runs (4 to 8 atoms): 74 to 203 s each on 8 vCPUs (AMD EPYC).", "ωB97X-D3(BJ) relaxations and vibrations, and single points in four functionals, in PySCF, 2 runs (2 to 6 atoms): 8 to 39 s each on 4 vCPUs (AMD EPYC).", "search for a reaction's path, with the learned potential OrbMol-v2, 2 runs (10 atoms): 122 to 354 s each on 16 vCPUs (AMD EPYC).", "ωB97X-D3(BJ) saddle search and vibrations, and single points in four functionals, in PySCF (10 atoms): 1,722 s on 8 vCPUs (AMD EPYC).", "ωB97X-D3(BJ) relaxation of a complex, its vibrations, and single points in four functionals, in PySCF (10 atoms): 456 s on 8 vCPUs (AMD EPYC).", "CCSD(T) in a triple-zeta basis, and MP2 in that and a quadruple-zeta one, in PySCF (10 atoms): 1,452 s on 16 vCPUs (AMD EPYC).", "CCSD(T) in a triple-zeta basis, and MP2 in that and a quadruple-zeta one, in PySCF, 2 runs (4 to 8 atoms): 120 to 748 s each on 8 vCPUs (AMD EPYC).", "CCSD(T) in a triple-zeta basis, and MP2 in that and a quadruple-zeta one, in PySCF, 2 runs (2 to 6 atoms): 4 to 28 s each on 4 vCPUs (AMD EPYC)."]}